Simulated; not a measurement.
{"series": "Wet etching by HF with H₃O⁺, with 3 further water molecules: Si–NHSiH₃, with NH₂ or OH on the centre", "what_changes": "the number of OH groups on the centre", "about": "These values are gathered from the members' own records, and the series may have further members that aren't given here. A pair of members is compared in the methods that have both. The methods disagree on it if two put it in opposite orders, each by more than any stated margin, and it's otherwise too close to tell if one is within that margin. Signs are counted likewise. A percentage is null where the mean size is within the margin. Agreement between methods doesn't show that they're right.", "quantities": [{"quantity": "the free-energy barrier at 25 °C, in kJ/mol, as the largest rise from the separate reactants, their complex or an intermediate", "methods_and_checks": ["Each cluster is a free molecule, whose name gives the bond that breaks after a dash, or as atoms 1 and 2 of its SMILES, and one step's rate isn't a film's etch rate. The functionals' values are def2-TZVPD single points by PySCF 2.15.1, in SMD water unless another continuum is named, on B3LYP-D4's structures, which a learned potential proposed, and with B3LYP-D4's vibrations. Any CCSD(T) is Psi4 1.11's DLPNO, with MP2's correction to the basis limit and ωB97M-V's solvation. The separate reactants are the cluster alone, and the etchant with its waters, each at 1 mol/L but for water, which is pure. Every method's barrier is along the path whose top is the lowest found by ωB97M-V, though it may start from a minimum beside that path, and every method's highest free energy is on that same path, which needn't be the lowest by the other methods. These calculations missed their check against measurements. ωB97M-V's barriers are 13 kJ/mol (17%) off on average for molecules in water, and order 49 of 53 clearly different pairs rightly, but its differences are about as far off as the measured ones are large. Against films' etch rates it's 27 kJ/mol (30%) off for Si, Ge and their compounds, and 44 (54%) too low for metals' oxides. It orders only 24 of 35 clear pairs of films rightly, and wrongly makes nitride faster than silica in dilute HF, and Ge slower than Si in H₂O₂.", "The etchant's parts start together, and the cost of bringing them together from a dilute bath is left out."]}, {"quantity": "the path's highest free energy above the separate reactants at 25 °C, in kJ/mol", "methods_and_checks": ["Each cluster is a free molecule, whose name gives the bond that breaks after a dash, or as atoms 1 and 2 of its SMILES, and one step's rate isn't a film's etch rate. The functionals' values are def2-TZVPD single points by PySCF 2.15.1, in SMD water unless another continuum is named, on B3LYP-D4's structures, which a learned potential proposed, and with B3LYP-D4's vibrations. Any CCSD(T) is Psi4 1.11's DLPNO, with MP2's correction to the basis limit and ωB97M-V's solvation. The separate reactants are the cluster alone, and the etchant with its waters, each at 1 mol/L but for water, which is pure. Every method's barrier is along the path whose top is the lowest found by ωB97M-V, though it may start from a minimum beside that path, and every method's highest free energy is on that same path, which needn't be the lowest by the other methods. These calculations missed their check against measurements. ωB97M-V's barriers are 13 kJ/mol (17%) off on average for molecules in water, and order 49 of 53 clearly different pairs rightly, but its differences are about as far off as the measured ones are large. Against films' etch rates it's 27 kJ/mol (30%) off for Si, Ge and their compounds, and 44 (54%) too low for metals' oxides. It orders only 24 of 35 clear pairs of films rightly, and wrongly makes nitride faster than silica in dilute HF, and Ge slower than Si in H₂O₂.", "The etchant's parts start together, and the cost of bringing them together from a dilute bath is left out."], "members": [{"member": "Si(NH₂)₃–NHSiH₃", "ωB97M-V": -27.4, "PBE0-D3(BJ)": -22.6, "r²SCAN-D4": -25.5, "LC-ωPBE-D3(BJ)": -26.1, "CCSD(T)": -23.8, "ωB97M-V in C-PCM": -28.6}, {"member": "Si(NH₂)₂(OH)–NHSiH₃", "ωB97M-V": -14.6, "PBE0-D3(BJ)": -11.1, "r²SCAN-D4": -14.8, "LC-ωPBE-D3(BJ)": -11.7, "CCSD(T)": -12.4, "ωB97M-V in C-PCM": -20.6}, {"member": "Si(NH₂)(OH)₂–NHSiH₃", "ωB97M-V": -10.2, "PBE0-D3(BJ)": -5.1, "r²SCAN-D4": -10.5, "LC-ωPBE-D3(BJ)": -6.2, "ωB97M-V in C-PCM": -17.8}, {"member": "Si(OH)₃–NHSiH₃", "ωB97M-V": 27.5, "PBE0-D3(BJ)": 31.7, "r²SCAN-D4": 27.3, "LC-ωPBE-D3(BJ)": 32.5, "CCSD(T)": 32.3, "ωB97M-V in C-PCM": 21.6}], "agreement": {"margin": 4.0, "all methods": {"on_each_member's_sign": {"agree": 4, "disagree": 0}, "on_each_pair's_order": {"agree": 5, "disagree": 0, "too_close_to_tell": 1}}, "PBE0-D3(BJ) against ωB97M-V": {"on_each_member's_sign": {"agree": 4, "disagree": 0}, "on_each_pair's_order": {"agree": 6, "disagree": 0}, "mean_difference": 4.4, "mean_absolute_difference_as_percent_of_the_mean_size": 22.1, "mean_absolute_difference_in_changes_between_members_as_percent_of_their_mean_size": 3.2}, "r²SCAN-D4 against ωB97M-V": {"on_each_member's_sign": {"agree": 4, "disagree": 0}, "on_each_pair's_order": {"agree": 6, "disagree": 0}, "mean_difference": 0.3, "mean_absolute_difference_as_percent_of_the_mean_size": 3.3, "mean_absolute_difference_in_changes_between_members_as_percent_of_their_mean_size": 3.9}, "LC-ωPBE-D3(BJ) against ωB97M-V": {"on_each_member's_sign": {"agree": 4, "disagree": 0}, "on_each_pair's_order": {"agree": 6, "disagree": 0}, "mean_difference": 3.3, "mean_absolute_difference_as_percent_of_the_mean_size": 16.6, "mean_absolute_difference_in_changes_between_members_as_percent_of_their_mean_size": 7.2}, "ωB97M-V in C-PCM against ωB97M-V": {"on_each_member's_sign": {"agree": 4, "disagree": 0}, "on_each_pair's_order": {"agree": 5, "disagree": 0, "too_close_to_tell": 1}, "mean_difference": -5.18, "mean_absolute_difference_as_percent_of_the_mean_size": 26.0, "mean_absolute_difference_in_changes_between_members_as_percent_of_their_mean_size": 11.4}, "CCSD(T) against ωB97M-V": {"on_each_member's_sign": {"agree": 3, "disagree": 0}, "on_each_pair's_order": {"agree": 3, "disagree": 0}, "mean_difference": 3.53, "mean_absolute_difference_as_percent_of_the_mean_size": 15.3, "mean_absolute_difference_in_changes_between_members_as_percent_of_their_mean_size": 4.7}}}]}